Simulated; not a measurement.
{"series": "Ordered monolayers: R–OH → RO* + ½ H₂; bare Au(111); 3.43 molecules per nm²", "what_changes": "the tail", "about": "These values are gathered from the members' own records, and the series may have further members that aren't given here. A pair of members is compared in the methods that have both. The methods disagree on it if two put it in opposite orders, each by more than any stated margin, and it's otherwise too close to tell if one is within that margin. Signs are counted likewise. A percentage is null where the mean size is within the margin. Agreement between methods doesn't show that they're right.", "quantities": [{"quantity": "the energy of the equation, per molecule, in eV", "methods_and_checks": ["Plane-wave PAW DFT in VASP 6.6.1, at 0 K with no vibrations. rev-vdW-DF2 relaxed the structures, and r²SCAN+rVV10, optB88-vdW and BEEF-vdW are single points on those. These calculations missed our marks against measured monolayers, as their changes of work function are off by 69 to 87%, mostly too negative, and their energies are unchecked. A second, harder search of 55 random layers found a packing over 0.1 eV lower for 3 of them, by up to 0.3 eV (16%). It moved their changes of work function, which depend strongly on the packing, by about 0.14 eV (12%) on average, and by up to 1.6 eV."], "members": [{"member": "R = phenyl", "rev-vdW-DF2": 0.41, "r²SCAN+rVV10": 0.28, "optB88-vdW": 0.29, "BEEF-vdW": 0.98}, {"member": "R = 1H,1H,2H,2H-perfluorodecyl", "rev-vdW-DF2": 0.2, "r²SCAN+rVV10": -0.06, "optB88-vdW": -0.33, "BEEF-vdW": 0.31}], "agreement": {"margin": 0.1, "all methods": {"on_each_member's_sign": {"agree": 1, "disagree": 1}, "on_each_pair's_order": {"agree": 1, "disagree": 0}}, "r²SCAN+rVV10 against rev-vdW-DF2": {"on_each_member's_sign": {"agree": 1, "disagree": 0, "too_close_to_tell": 1}, "on_each_pair's_order": {"agree": 1, "disagree": 0}, "mean_difference": -0.195, "mean_absolute_difference_as_percent_of_the_mean_size": 63.9, "mean_absolute_difference_in_changes_between_members_as_percent_of_their_mean_size": 61.9}, "optB88-vdW against rev-vdW-DF2": {"on_each_member's_sign": {"agree": 1, "disagree": 1}, "on_each_pair's_order": {"agree": 1, "disagree": 0}, "mean_difference": -0.325, "mean_absolute_difference_as_percent_of_the_mean_size": 106.6, "mean_absolute_difference_in_changes_between_members_as_percent_of_their_mean_size": 195.2}, "BEEF-vdW against rev-vdW-DF2": {"on_each_member's_sign": {"agree": 2, "disagree": 0}, "on_each_pair's_order": {"agree": 1, "disagree": 0}, "mean_difference": 0.34, "mean_absolute_difference_as_percent_of_the_mean_size": 111.5, "mean_absolute_difference_in_changes_between_members_as_percent_of_their_mean_size": 219.0}}}, {"quantity": "the change of work function, in eV", "methods_and_checks": ["Plane-wave PAW DFT in VASP 6.6.1, at 0 K with no vibrations. rev-vdW-DF2 relaxed the structures, and r²SCAN+rVV10, optB88-vdW and BEEF-vdW are single points on those. These calculations missed our marks against measured monolayers, as their changes of work function are off by 69 to 87%, mostly too negative, and their energies are unchecked. A second, harder search of 55 random layers found a packing over 0.1 eV lower for 3 of them, by up to 0.3 eV (16%). It moved their changes of work function, which depend strongly on the packing, by about 0.14 eV (12%) on average, and by up to 1.6 eV."], "members": [{"member": "R = phenyl", "rev-vdW-DF2": -0.5, "r²SCAN+rVV10": -0.34, "optB88-vdW": -0.47, "BEEF-vdW": -0.28}, {"member": "R = 1H,1H,2H,2H-perfluorodecyl", "rev-vdW-DF2": 0.95, "r²SCAN+rVV10": 1.09, "optB88-vdW": 1.0, "BEEF-vdW": 1.17}], "agreement": {"margin": 0.3, "all methods": {"on_each_member's_sign": {"agree": 1, "disagree": 0, "too_close_to_tell": 1}, "on_each_pair's_order": {"agree": 1, "disagree": 0}}, "r²SCAN+rVV10 against rev-vdW-DF2": {"on_each_member's_sign": {"agree": 2, "disagree": 0}, "on_each_pair's_order": {"agree": 1, "disagree": 0}, "mean_difference": 0.15, "mean_absolute_difference_as_percent_of_the_mean_size": 20.7, "mean_absolute_difference_in_changes_between_members_as_percent_of_their_mean_size": 1.4}, "optB88-vdW against rev-vdW-DF2": {"on_each_member's_sign": {"agree": 2, "disagree": 0}, "on_each_pair's_order": {"agree": 1, "disagree": 0}, "mean_difference": 0.04, "mean_absolute_difference_as_percent_of_the_mean_size": 5.5, "mean_absolute_difference_in_changes_between_members_as_percent_of_their_mean_size": 1.4}, "BEEF-vdW against rev-vdW-DF2": {"on_each_member's_sign": {"agree": 1, "disagree": 0, "too_close_to_tell": 1}, "on_each_pair's_order": {"agree": 1, "disagree": 0}, "mean_difference": 0.22, "mean_absolute_difference_as_percent_of_the_mean_size": 30.3, "mean_absolute_difference_in_changes_between_members_as_percent_of_their_mean_size": 0.0}}}]}